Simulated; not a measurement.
{"material": "Pm-3m RuAl(110) on P-4m2 InGaAs₂(100) [zincblende (110)]", "family": "metals on semiconductors and insulators", "design": {"substrate": "InGaAs2", "film": "RuAl", "fit": 1}, "method": "One abrupt interface between two stoichiometric slabs in vacuum, at 0 K, with the film strained to the substrate. Indices are on the axes of each space group's standard setting. Each crystal was relaxed beforehand in r²SCAN+rVV10 in VASP. The learned potential PET-MAD ranked its faces and endings, and with D3 chose the arrangement, and but for magnetic metals and some other magnets set the film's thinning and inner displacements and each slab's far face, which DFT holds as they are. r²SCAN+rVV10 in our DFT code (PAW, 480 eV, dipole correction) relaxed up to 6 Å on each side of the interface, and the same atoms of each slab alone, for up to three pairs of endings. The values are those of the pair with the highest work of separation less the cost of its two cuts, which is the potential's less what the bare slabs gain in DFT. Band edges are those of the unstrained bulk crystals in HSE06, plus any spin–orbit shift from r²SCAN in VASP, lined up by the atoms' potentials in each slab's middle, and followed to the interface along any field there.", "check_against_measurements": {"summary": "The barriers were compared with published measurements on 249 pairs, whatever face was measured and with a pair's two barriers related by its measured gap, and were 0.45 eV off for electrons and 0.53 for holes (root mean square), with the largest misses on wide gaps. Their differences between two substrates under one metal beat predicting none, though for electrons only narrowly without the gaps of over 5 eV, but those between two metals on one substrate didn't: they were 0.44 eV off against 0.38, though 70% of those measured at 0.2 eV or more had the right sign. The works were compared with those of 62 pairs, mostly from liquid drops on ceramics or glass and then raised by 28% (the median by which the solid metals' calculated surface energies exceed their liquids' measured surface tensions), and were 0.76 J/m² too high on average, most of all on nitrides, SiC and diamond, and their differences were worse than predicting none (1.04 against 0.54 J/m²). The dipole is unchecked. Where two metals' barriers were calculated to differ by 0.65 eV or more, the measured difference was typically a third of that, so a ranking of metals is the calculation's, and may not hold in real contacts. The 25 electron barriers that were calculated at 0.6 eV or less, with 1.5 eV or more for holes, were 0.5 eV too low on average. About a fifth of the library was added after this comparison: most of its magnets, ordered alloys and semimetals, every crystal of over 24 atoms, and those with Pr, Nd or a noble gas. Eleven electron barriers with those metals, seven of them Cr's, were then 0.77 eV off, or 0.43 without Cr on BN, which was 2.2 eV too low. Three more were stopped unfinished.", "properties": {"electron barrier": {"bar": "missed, with an error in a change of substrate of 0.63 eV, against a bar of 0.40 and 1.31 for predicting no change", "least_change_taken_as_resolved": "0.65 eV"}, "hole barrier": {"bar": "missed, with an error in a change of substrate of 0.80 eV, against a bar of 0.40 and 1.71 for predicting no change", "least_change_taken_as_resolved": "0.8 eV"}}, "failed": {"a barrier's change between two metals on one substrate": "an error of 0.44 eV, against a bar of 0.40 and 0.38 for predicting no change", "work of separation": "an error in a change of 1.04 J/m², against a bar of 0.45 and 0.54 for predicting no change"}}, "known_limit": "Against measurements of liquid metals on crystals with a gap, this method's works of separation did worse than predicting no change. They are those of ideal, clean faces, and can be many times the measured ones, above all on diamond, SiC and nitrides.", "warnings": ["Under this face, InGaAs₂'s ordered cell has planes with unlike shares of In and Ga, where a random alloy's are alike. So its bare levels and the values belong to this ordering and ending, and needn't be the alloy's.", "InGaAs₂ is a small ordered cell, which stands for a crystal whose mixed atoms are usually disordered. Its gap and band edges may differ from a random one's by a few tenths of an eV.", "Nothing tests how far the two crystals would react in time, or whether this interface could be grown. Other faces, endings or oxygen contents can give very different values."], "caution": "Some of these results are doubtful; see the notes after them.", "substrate": {"formula": "InGaAs2", "space_group": "P-4m2", "lattice_lengths_A": [4.129, 4.129, 5.929], "face": "(100)", "cells_in_the_ending": 1, "outer_planes_before_relaxing": "InAs, GaAs at 2.1 Å", "on_the_relaxed_bare_face": "each element's outermost atom lies at a depth of 0.0 Å for As, 0.6 Å for In and 2.2 Å for Ga", "hse06_gap_eV": 0.56, "r2scan_rvv10_gap_without_spin_orbit_coupling_eV": 0.33, "spin_orbit_coupling_included": true, "bare_ionisation_energy_eV": 4.96, "bare_electron_affinity_eV": 4.4}, "film": {"formula": "RuAl", "space_group": "Pm-3m", "lattice_lengths_A": [2.979, 2.979, 2.979], "face": "(110)", "cells_in_the_ending": 1, "outer_planes_before_relaxing": "RuAl, RuAl at 2.1 Å", "on_the_relaxed_bare_face": "each element's outermost atom lies at a depth of 0.0 Å for Ru and 0.0 Å for Al", "note": "The lattice lengths are the unstrained crystal's, and the bare levels the strained film's.", "bare_work_function_eV": 4.85}, "fit": "2 cells of RuAl(110) on 1 of InGaAs₂(100), with [1-10] along [010], in 24.5 Å² and 48 atoms; the film is strained by −0.5% and −2.0% in the plane and +1.0% along its normal", "values": {"electron_barrier_eV": -0.07, "hole_barrier_eV": 0.63, "work_of_separation_J_per_m2": 2.28, "shortest_distance_across_A": 2.39, "interface_dipole_eV": 0.52}, "standard_errors": {"work_of_separation_J_per_m2": 0.01, "electron_barrier_eV": 0.2, "hole_barrier_eV": 0.2, "interface_dipole_eV": 0.22, "shortest_distance_across_A": 0.03}, "definitions": {"electron_barrier_eV": "The substrate's conduction edge less the Fermi level.", "hole_barrier_eV": "The Fermi level less the substrate's valence edge.", "work_of_separation_J_per_m2": "The energy to part the interface into two relaxed slabs, with the film still strained.", "shortest_distance_across_A": "The shortest distance between an atom of the substrate and one of the film.", "interface_dipole_eV": "How far joining raises the film's levels against the substrate's, from where a common vacuum level puts them.", "standard_errors": "Rough allowances for tied endings, a field in a slab, charge in r²SCAN's bands or a semimetal's gap on the k-mesh. They aren't statistical, and leave out the method's own error."}, "search": ["the learned potential PET-MAD, with D3's dispersion, relaxed 32 placings of 2 pairs of endings, and has a work of separation of 2.22 J/m² for this one", "InGaAs₂ ends, before relaxing and in one cell of its face, in InAs, GaAs at 2.1 Å", "RuAl ends, before relaxing and in one cell of its face, in RuAl, RuAl at 2.1 Å", "InGaAs₂'s indices are on its ordered cell's axes, and its (100) is the (110) face of its parent zincblende"], "other_endings": ["in the same DFT with InGaAs₂ ending in GaAs, InAs at 2.1 Å, which ranks 0.02 J/m² behind: electron barrier −0.11 eV, hole barrier 0.66 eV, dipole +0.34 eV and work of separation 2.26 J/m², with a bare ionisation energy of 5.18 eV for InGaAs₂ and Ru–Ga nearest across (its joined cell's furthest atom, of Ga, moved 0.41 Å; less sure, for charge in r²SCAN's own bands and a negative barrier)", "another pair of endings ties with the first, in this ranking or in the potential's alone, so its values could have come first"], "bonding": "shortest distance across 2.39 Å (Ru–As, the film's atom first); contacts within 1.17 times their covalent radii and 0.7 Å of both atoms' shortest: Ru–As 8.2 per nm² at 2.39–2.51 Å, Al–In 8.2 per nm² at 2.72–3.00 Å, Ru–In 8.2 per nm² at 2.89–2.90 Å", "structure": {"cell_A": [[4.129, 0.0, 0.0], [0.0, 5.929, 0.0], [0.0, 0.0, 50.4]], "symbols": "Ga As In As Ga As In As Ga As In As Ga As In As Ga As In As Ga As In As Ru Al Ru Al Ru Al Ru Al Ru Al Ru Al Ru Al Ru Al Ru Al Ru Al Ru Al Ru Al", "substrate_atoms": 24, "positions_from_the_learned_potential_A": [[2.06, 2.57, 8.04], [4.12, 1.47, 7.27], [0.0, 0.03, 9.5], [2.06, 4.35, 9.7], [2.07, 2.94, 11.74], [0.0, 1.56, 11.67], [0.0, 0.0, 13.78], [2.06, 4.33, 13.78], [2.06, 2.96, 15.84], [0.0, 1.6, 15.84], [0.0, 0.0, 17.9], [2.06, 4.33, 17.9], [2.06, 2.96, 19.97], [0.0, 1.6, 19.97], [0.0, 0.0, 22.03], [2.06, 4.33, 22.03], [2.06, 2.96, 24.1], [0.0, 1.6, 24.1], [0.0, 0.01, 26.15], [2.07, 4.35, 26.17], [2.07, 2.97, 28.2], [0.0, 1.59, 28.24], [0.01, 0.05, 30.31], [2.09, 3.99, 30.49], [0.01, 2.72, 43.13], [2.07, 4.21, 43.09], [2.07, 2.72, 41.0], [0.01, 4.2, 41.03], [0.01, 2.72, 38.91], [2.07, 4.2, 38.9], [2.07, 2.73, 36.79], [0.01, 4.21, 36.81], [0.01, 2.73, 34.72], [2.07, 4.22, 34.62], [2.08, 2.74, 32.51], [0.01, 4.17, 32.69], [0.01, 5.69, 43.13], [2.07, 1.24, 43.09], [2.07, 5.69, 41.0], [0.01, 1.24, 41.03], [0.01, 5.69, 38.91], [2.07, 1.24, 38.9], [2.07, 5.68, 36.78], [0.01, 1.23, 36.81], [0.01, 5.69, 34.67], [2.07, 1.22, 34.68], [2.07, 5.69, 32.31], [0.01, 1.28, 32.7]], "relaxed_positions_A": [[2.06, 2.57, 8.04], [4.12, 1.47, 7.27], [0.0, 0.03, 9.5], [2.06, 4.35, 9.7], [2.07, 2.94, 11.74], [0.0, 1.56, 11.67], [0.0, 0.0, 13.78], [2.06, 4.33, 13.78], [2.06, 2.96, 15.84], [0.0, 1.6, 15.84], [0.0, 0.0, 17.9], [2.06, 4.33, 17.9], [2.06, 2.96, 19.97], [0.0, 1.6, 19.97], [0.0, 0.0, 22.03], [2.06, 4.33, 22.03], [2.06, 2.96, 24.1], [0.0, 1.6, 24.1], [0.0, 0.01, 26.17], [2.07, 4.35, 26.15], [2.06, 2.98, 28.19], [0.0, 1.6, 28.25], [0.01, 0.03, 30.32], [2.08, 3.99, 30.48], [0.01, 2.71, 43.16], [2.07, 4.2, 43.12], [2.07, 2.71, 41.03], [0.01, 4.19, 41.06], [0.01, 2.71, 38.94], [2.07, 4.19, 38.93], [2.07, 2.71, 36.8], [0.01, 4.2, 36.84], [0.01, 2.71, 34.76], [2.07, 4.2, 34.63], [2.07, 2.72, 32.51], [0.01, 4.16, 32.72], [0.01, 5.68, 43.16], [2.07, 1.23, 43.12], [2.07, 5.68, 41.03], [0.01, 1.23, 41.06], [0.01, 5.68, 38.94], [2.07, 1.23, 38.93], [2.07, 5.67, 36.79], [0.01, 1.22, 36.83], [0.01, 5.67, 34.7], [2.07, 1.21, 34.67], [2.07, 5.68, 32.34], [0.01, 1.28, 32.74]], "largest_force_eV_per_A": 0.013}, "notes_on_the_results": {"warnings": ["The Fermi level has reached r²SCAN's own conduction band, whose carriers hold it back, so the barriers are less sure. The edges are read just behind the relaxed atoms.", "A negative barrier's size isn't reliable, since the edges were corrected after the charge had settled, and the k-mesh misses the band's extremum. It means that there is little or no barrier, and that the other is about the gap."]}, "run_times": ["structure search with the learned potential PET-MAD and D3 (48 atoms): 65 s on 16 vCPUs (Intel Xeon).", "r²SCAN+rVV10 potentials and edges of a bulk crystal in our DFT code (4 atoms): 6 s on 16 vCPUs (AMD EPYC).", "HSE06 band edges of a bulk crystal in our DFT code (4 atoms): 7 s on 16 vCPUs (AMD EPYC).", "r²SCAN+rVV10 relaxation of a slab in our DFT code, 5 runs (24 to 48 atoms): 19 to 108 s each on 16 vCPUs (AMD EPYC).", "r²SCAN+rVV10 single point of a slab in our DFT code, 5 runs (24 to 48 atoms): 26 to 197 s each on 16 vCPUs (AMD EPYC, Intel Xeon)."]}